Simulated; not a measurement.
{"material": "Pmmn Cu₃Sn(021) on R-3m Bi₂Te₂S(0001)", "family": "metals on semiconductors and insulators", "design": {"substrate": "Bi2Te2S", "film": "Cu3Sn", "fit": 1}, "method": "One abrupt interface between two stoichiometric slabs in vacuum, at 0 K, with the film strained to the substrate. Indices are on the axes of each space group's standard setting. Each crystal was relaxed beforehand in r²SCAN+rVV10 in VASP. The learned potential PET-MAD ranked its faces and endings, and with D3 chose the arrangement, and but for magnetic metals and some other magnets set the film's thinning and inner displacements and each slab's far face, which DFT holds as they are. r²SCAN+rVV10 in our DFT code (PAW, 480 eV, dipole correction) relaxed up to 6 Å on each side of the interface, and the same atoms of each slab alone, for up to three pairs of endings. The values are those of the pair with the highest work of separation less the cost of its two cuts, which is the potential's less what the bare slabs gain in DFT. Band edges are those of the unstrained bulk crystals in HSE06, plus any spin–orbit shift, lined up by the atoms' potentials in each slab's middle, and followed to the interface along any field there. The spin–orbit shifts of Bi₂Te₂S are HSE06's own, on that build. They're how far the whole zone's edges move, against the mean potential, when the coupling is turned on.", "check_against_measurements": {"summary": "The barriers were compared with published measurements on 249 pairs, whatever face was measured and with a pair's two barriers related by its measured gap, and were 0.45 eV off for electrons and 0.53 for holes (root mean square), with the largest misses on wide gaps. Their differences between two substrates under one metal beat predicting none, though for electrons only narrowly without the gaps of over 5 eV, but those between two metals on one substrate didn't: they were 0.44 eV off against 0.38, though 70% of those measured at 0.2 eV or more had the right sign. The works were compared with those of 62 pairs, mostly from liquid drops on ceramics or glass and then raised by 28% (the median by which the solid metals' calculated surface energies exceed their liquids' measured surface tensions), and were 0.76 J/m² too high on average, most of all on nitrides, SiC and diamond, and their differences were worse than predicting none (1.04 against 0.54 J/m²). The dipole is unchecked. Where two metals' barriers were calculated to differ by 0.65 eV or more, the measured difference was typically a third of that, so a ranking of metals is the calculation's, and may not hold in real contacts. The 25 electron barriers that were calculated at 0.6 eV or less, with 1.5 eV or more for holes, were 0.5 eV too low on average. About a fifth of the library was added after this comparison: most of its magnets, ordered alloys and semimetals, every crystal of over 24 atoms, and those with Pr, Nd or a noble gas. Eleven electron barriers with those metals, seven of them Cr's, were then 0.77 eV off, or 0.43 without Cr on BN, which was 2.2 eV too low. Three more were stopped unfinished.", "properties": {"electron barrier": {"bar": "missed, with an error in a change of substrate of 0.63 eV, against a bar of 0.40 and 1.31 for predicting no change", "least_change_taken_as_resolved": "0.65 eV"}, "hole barrier": {"bar": "missed, with an error in a change of substrate of 0.80 eV, against a bar of 0.40 and 1.71 for predicting no change", "least_change_taken_as_resolved": "0.8 eV"}}, "failed": {"a barrier's change between two metals on one substrate": "an error of 0.44 eV, against a bar of 0.40 and 0.38 for predicting no change", "work of separation": "an error in a change of 1.04 J/m², against a bar of 0.45 and 0.54 for predicting no change"}}, "known_limit": "Against measurements of liquid metals on crystals with a gap, this method's works of separation did worse than predicting no change. They are those of ideal, clean faces, and can be many times the measured ones, above all on diamond, SiC and nitrides. Our DFT code often warns that a k-mesh, which is shifted off Γ, lacks the crystal's symmetry. For 107 bulk crystals with that warning, the HSE06 gaps were within 0.1 eV of VASP's. Its effect on the slabs is untested.", "warnings": ["Nothing tests how far the two crystals would react in time, or whether this interface could be grown. Other faces, endings or oxygen contents can give very different values."], "caution": "Some of these results are doubtful; see the notes after them.", "substrate": {"formula": "Bi2Te2S", "space_group": "R-3m", "lattice_lengths_A": [4.259, 4.259, 30.581], "face": "(0001)", "cells_in_the_ending": 1, "outer_planes_before_relaxing": "Te, Bi at 1.8 Å", "on_the_relaxed_bare_face": "each element's outermost atom lies at a depth of 0.0 Å for Te, 1.8 Å for Bi and 3.5 Å for S", "hse06_gap_eV": 0.14, "r2scan_rvv10_gap_without_spin_orbit_coupling_eV": 0.61, "spin_orbit_coupling_included": true, "bare_ionisation_energy_eV": 5.33, "bare_electron_affinity_eV": 5.2}, "film": {"formula": "Cu3Sn", "space_group": "Pmmn", "lattice_lengths_A": [4.282, 5.459, 4.757], "face": "(021)", "cells_in_the_ending": 1, "outer_planes_before_relaxing": "Cu₃Sn, Cu₃Sn at 0.9 Å, Cu₃Sn at 2.4 Å", "on_the_relaxed_bare_face": "each element's outermost atom lies at a depth of 0.0 Å for Sn and 0.2 Å for Cu", "note": "The lattice lengths are the unstrained crystal's, and the bare levels the strained film's.", "bare_work_function_eV": 4.52}, "fit": "2 cells of Cu₃Sn(021) on 6 of Bi₂Te₂S(0001), with [100] along [1-210], in 94.3 Å² and 170 atoms; the film is strained by +0.9% and −0.5% in the plane and −0.1% along its normal", "values": {"electron_barrier_eV": null, "hole_barrier_eV": null, "work_of_separation_J_per_m2": 0.52, "shortest_distance_across_A": 2.67, "interface_dipole_eV": null}, "standard_errors": {"electron_barrier_eV": null, "hole_barrier_eV": null, "interface_dipole_eV": null}, "definitions": {"electron_barrier_eV": "The substrate's conduction edge less the Fermi level.", "hole_barrier_eV": "The Fermi level less the substrate's valence edge.", "work_of_separation_J_per_m2": "The energy to part the interface into two relaxed slabs, with the film still strained.", "shortest_distance_across_A": "The shortest distance between an atom of the substrate and one of the film.", "interface_dipole_eV": "How far joining raises the film's levels against the substrate's, from where a common vacuum level puts them.", "standard_errors": "Rough allowances for tied endings, a field in a slab, charge in r²SCAN's bands or a semimetal's gap on the k-mesh. They aren't statistical, and leave out the method's own error."}, "search": ["the learned potential PET-MAD, with D3's dispersion, relaxed 32 placings, and has a work of separation of 0.71 J/m² for this one", "Bi₂Te₂S ends, before relaxing and in one cell of its face, in Te, Bi at 1.8 Å", "Cu₃Sn ends, before relaxing and in one cell of its face, in Cu₃Sn, Cu₃Sn at 0.9 Å, Cu₃Sn at 2.4 Å"], "other_endings": [], "bonding": "shortest distance across 2.67 Å (Cu–Te, the film's atom first); contacts within 1.17 times their covalent radii and 0.7 Å of both atoms' shortest: Cu–Te 6.4 per nm² at 2.67–3.05 Å", "structure": {"cell_A": [[4.259, 0.0, 0.0], [0.0, 22.131, 0.0], [0.0, 0.0, 53.76]], "symbols": "Te Bi S Bi Te Te Bi S Bi Te Te Bi S Bi Te Te Bi S Bi Te Te Bi S Bi Te Te Bi S Bi Te Te Bi S Bi Te Te Bi S Bi Te Te Bi S Bi Te Te Bi S Bi Te Te Bi S Bi Te Te Bi S Bi Te Te Bi S Bi Te Te Bi S Bi Te Te Bi S Bi Te Te Bi S Bi Te Te Bi S Bi Te Te Bi S Bi Te Cu Cu Sn Cu Cu Sn Cu Cu Cu Cu Sn Cu Cu Sn Cu Cu Cu Cu Sn Cu Cu Sn Cu Cu Cu Cu Sn Cu Cu Sn Cu Cu Cu Cu Sn Cu Cu Sn Cu Cu Cu Cu Sn Cu Cu Sn Cu Cu Cu Cu Sn Cu Cu Sn Cu Cu Cu Cu Sn Cu Cu Sn Cu Cu Cu Cu Sn Cu Cu Sn Cu Cu Cu Cu Sn Cu Cu Sn Cu Cu", "substrate_atoms": 90, "positions_from_the_learned_potential_A": [[2.14, 3.69, 6.85], [2.13, 1.24, 8.62], [0.0, 2.46, 10.36], [2.13, 3.69, 12.08], [2.13, 1.23, 13.86], [4.26, 2.46, 17.04], [0.0, 0.0, 18.82], [2.13, 1.23, 20.55], [4.26, 2.46, 22.28], [0.0, 0.0, 24.06], [2.13, 1.23, 27.24], [0.0, 2.46, 29.01], [0.08, 0.04, 30.79], [2.12, 1.21, 32.48], [0.09, 2.52, 34.28], [0.01, 7.38, 6.85], [0.01, 4.92, 8.62], [2.13, 6.15, 10.36], [4.26, 7.38, 12.08], [0.0, 4.92, 13.86], [2.13, 6.15, 17.04], [2.13, 3.69, 18.82], [4.26, 4.92, 20.55], [2.13, 6.15, 22.28], [2.13, 3.69, 24.06], [4.26, 4.92, 27.24], [2.13, 6.15, 29.01], [2.06, 3.65, 30.78], [4.25, 4.9, 32.42], [2.03, 6.17, 34.22], [2.14, 11.07, 6.85], [2.13, 8.61, 8.62], [0.0, 9.84, 10.36], [2.13, 11.07, 12.08], [2.13, 8.61, 13.86], [4.26, 9.84, 17.04], [0.0, 7.38, 18.82], [2.13, 8.61, 20.55], [4.26, 9.84, 22.28], [0.0, 7.38, 24.06], [2.13, 8.61, 27.24], [0.0, 9.84, 29.01], [4.22, 7.39, 30.72], [2.03, 8.6, 32.41], [4.18, 9.74, 34.28], [0.01, 14.76, 6.85], [0.01, 12.3, 8.62], [2.13, 13.53, 10.36], [4.26, 14.75, 12.08], [0.0, 12.3, 13.86], [2.13, 13.52, 17.04], [2.13, 11.07, 18.82], [4.26, 12.3, 20.55], [2.13, 13.52, 22.28], [2.13, 11.07, 24.06], [4.26, 12.3, 27.24], [2.13, 13.52, 29.01], [2.04, 11.1, 30.8], [4.25, 12.28, 32.48], [2.02, 13.59, 34.28], [2.14, 18.45, 6.85], [2.13, 15.99, 8.62], [0.0, 17.22, 10.36], [2.13, 18.44, 12.08], [2.13, 15.98, 13.86], [4.26, 17.21, 17.04], [0.0, 14.75, 18.82], [2.13, 15.98, 20.55], [4.26, 17.21, 22.28], [0.0, 14.75, 24.06], [2.13, 15.98, 27.24], [0.0, 17.21, 29.01], [0.05, 14.71, 30.78], [2.12, 15.96, 32.43], [0.08, 17.24, 34.21], [0.01, 0.0, 6.85], [0.01, 19.68, 8.62], [2.13, 20.9, 10.36], [4.26, 22.13, 12.08], [0.0, 19.67, 13.86], [2.13, 20.9, 17.04], [2.13, 18.44, 18.82], [4.26, 19.67, 20.55], [2.13, 20.9, 22.28], [2.13, 18.44, 24.06], [4.26, 19.67, 27.24], [2.13, 20.9, 29.01], [2.16, 18.45, 30.72], [0.07, 19.67, 32.41], [2.19, 20.81, 34.28], [3.16, 4.32, 46.66], [3.16, 7.28, 46.57], [3.16, 10.03, 46.91], [3.16, 12.73, 46.58], [1.03, 14.06, 46.08], [1.03, 5.8, 46.36], [1.03, 8.55, 46.06], [1.03, 11.49, 46.04], [3.17, 8.55, 44.5], [3.17, 11.37, 44.42], [3.17, 14.15, 44.38], [3.17, 5.87, 44.44], [1.04, 7.17, 43.83], [1.04, 9.96, 43.76], [1.04, 12.67, 43.71], [1.04, 4.65, 43.71], [3.17, 12.63, 42.19], [3.17, 4.53, 42.14], [3.17, 7.28, 42.14], [3.17, 10.04, 42.12], [1.04, 11.36, 41.42], [1.04, 14.16, 41.44], [1.04, 5.83, 41.42], [1.04, 8.75, 41.32], [3.16, 5.74, 39.86], [3.16, 8.68, 39.81], [3.17, 11.42, 39.77], [3.18, 14.26, 39.79], [1.02, 4.49, 39.1], [1.03, 7.22, 39.04], [1.02, 9.96, 39.11], [1.08, 12.97, 39.05], [3.14, 9.88, 37.52], [3.25, 12.91, 37.55], [3.14, 4.56, 37.34], [3.15, 7.35, 37.4], [0.99, 8.68, 36.8], [1.09, 11.42, 36.8], [1.1, 14.18, 36.82], [1.01, 6.04, 36.66], [3.16, 15.38, 46.66], [3.16, 18.34, 46.57], [3.16, 21.09, 46.91], [3.16, 1.67, 46.58], [1.03, 2.99, 46.08], [1.03, 16.87, 46.36], [1.03, 19.62, 46.06], [1.03, 0.42, 46.04], [3.17, 19.62, 44.5], [3.17, 0.31, 44.42], [3.17, 3.09, 44.38], [3.17, 16.94, 44.44], [1.04, 18.23, 43.83], [1.04, 21.03, 43.76], [1.04, 1.61, 43.71], [1.04, 15.71, 43.71], [3.17, 1.56, 42.19], [3.17, 15.6, 42.14], [3.17, 18.35, 42.14], [3.17, 21.11, 42.12], [1.04, 0.3, 41.42], [1.03, 3.1, 41.44], [1.04, 16.89, 41.43], [1.04, 19.81, 41.33], [3.18, 16.8, 39.86], [3.18, 19.75, 39.81], [3.16, 0.36, 39.77], [3.15, 3.19, 39.79], [1.06, 15.55, 39.11], [1.05, 18.28, 39.05], [1.05, 21.02, 39.11], [0.99, 1.9, 39.05], [3.19, 20.95, 37.52], [3.09, 1.83, 37.55], [3.2, 15.63, 37.34], [3.18, 18.42, 37.41], [1.08, 19.74, 36.82], [0.99, 0.36, 36.79], [0.98, 3.1, 36.82], [1.06, 17.11, 36.66]], "relaxed_positions_A": [[2.14, 3.69, 6.85], [2.13, 1.24, 8.62], [0.0, 2.46, 10.36], [2.13, 3.69, 12.08], [2.13, 1.23, 13.86], [4.26, 2.46, 17.04], [0.0, 0.0, 18.82], [2.13, 1.23, 20.55], [4.26, 2.46, 22.28], [0.0, 0.0, 24.06], [2.13, 1.23, 27.24], [0.0, 2.46, 29.01], [0.07, 0.03, 30.75], [2.12, 1.2, 32.49], [0.07, 2.5, 34.28], [0.01, 7.38, 6.85], [0.01, 4.92, 8.62], [2.13, 6.15, 10.36], [4.26, 7.38, 12.08], [0.0, 4.92, 13.86], [2.13, 6.15, 17.04], [2.13, 3.69, 18.82], [4.26, 4.92, 20.55], [2.13, 6.15, 22.28], [2.13, 3.69, 24.06], [4.26, 4.92, 27.24], [2.13, 6.15, 29.01], [2.06, 3.66, 30.75], [4.25, 4.9, 32.42], [2.04, 6.17, 34.23], [2.14, 11.07, 6.85], [2.13, 8.61, 8.62], [0.0, 9.84, 10.36], [2.13, 11.07, 12.08], [2.13, 8.61, 13.86], [4.26, 9.84, 17.04], [0.0, 7.38, 18.82], [2.13, 8.61, 20.55], [4.26, 9.84, 22.28], [0.0, 7.38, 24.06], [2.13, 8.61, 27.24], [0.0, 9.84, 29.01], [4.22, 7.37, 30.69], [2.03, 8.61, 32.43], [4.19, 9.75, 34.28], [0.01, 14.76, 6.85], [0.01, 12.3, 8.62], [2.13, 13.53, 10.36], [4.26, 14.75, 12.08], [0.0, 12.3, 13.86], [2.13, 13.52, 17.04], [2.13, 11.07, 18.82], [4.26, 12.3, 20.55], [2.13, 13.52, 22.28], [2.13, 11.07, 24.06], [4.26, 12.3, 27.24], [2.13, 13.52, 29.01], [2.06, 11.09, 30.75], [4.26, 12.26, 32.48], [2.06, 13.56, 34.28], [2.14, 18.45, 6.85], [2.13, 15.99, 8.62], [0.0, 17.22, 10.36], [2.13, 18.44, 12.08], [2.13, 15.98, 13.86], [4.26, 17.21, 17.04], [0.0, 14.75, 18.82], [2.13, 15.98, 20.55], [4.26, 17.21, 22.28], [0.0, 14.75, 24.06], [2.13, 15.98, 27.24], [0.0, 17.21, 29.01], [0.07, 14.73, 30.75], [2.13, 15.97, 32.42], [0.08, 17.24, 34.23], [0.01, 0.0, 6.85], [0.01, 19.68, 8.62], [2.13, 20.9, 10.36], [4.26, 22.13, 12.08], [0.0, 19.67, 13.86], [2.13, 20.9, 17.04], [2.13, 18.44, 18.82], [4.26, 19.67, 20.55], [2.13, 20.9, 22.28], [2.13, 18.44, 24.06], [4.26, 19.67, 27.24], [2.13, 20.9, 29.01], [2.16, 18.43, 30.69], [0.09, 19.68, 32.43], [2.19, 20.82, 34.29], [3.16, 4.31, 46.77], [3.16, 7.27, 46.68], [3.16, 10.02, 47.02], [3.16, 12.73, 46.69], [1.04, 14.05, 46.19], [1.04, 5.8, 46.47], [1.04, 8.54, 46.17], [1.04, 11.48, 46.15], [3.17, 8.55, 44.61], [3.17, 11.37, 44.53], [3.17, 14.15, 44.49], [3.17, 5.86, 44.54], [1.04, 7.16, 43.94], [1.04, 9.95, 43.86], [1.04, 12.67, 43.82], [1.04, 4.64, 43.82], [3.17, 12.62, 42.29], [3.17, 4.53, 42.25], [3.17, 7.27, 42.24], [3.17, 10.04, 42.23], [1.04, 11.36, 41.56], [1.04, 14.15, 41.53], [1.04, 5.81, 41.54], [1.04, 8.75, 41.42], [3.16, 5.74, 39.95], [3.16, 8.68, 39.91], [3.17, 11.45, 39.85], [3.18, 14.28, 39.87], [1.03, 4.5, 39.18], [1.04, 7.21, 39.14], [1.03, 9.96, 39.22], [1.07, 13.0, 39.1], [3.15, 9.88, 37.64], [3.23, 12.94, 37.62], [3.15, 4.59, 37.41], [3.16, 7.36, 37.47], [1.01, 8.67, 36.91], [1.08, 11.41, 36.89], [1.08, 14.19, 36.88], [1.04, 6.08, 36.71], [3.16, 15.38, 46.77], [3.16, 18.34, 46.68], [3.16, 21.09, 47.02], [3.16, 1.66, 46.69], [1.04, 2.99, 46.19], [1.04, 16.86, 46.47], [1.04, 19.61, 46.17], [1.04, 0.42, 46.15], [3.17, 19.61, 44.61], [3.17, 0.3, 44.53], [3.17, 3.08, 44.49], [3.17, 16.93, 44.54], [1.04, 18.22, 43.94], [1.04, 21.02, 43.86], [1.04, 1.6, 43.82], [1.04, 15.7, 43.82], [3.17, 1.55, 42.29], [3.17, 15.59, 42.25], [3.17, 18.34, 42.24], [3.17, 21.1, 42.23], [1.04, 0.29, 41.56], [1.04, 3.08, 41.53], [1.04, 16.87, 41.54], [1.04, 19.82, 41.42], [3.17, 16.81, 39.95], [3.17, 19.75, 39.91], [3.16, 0.38, 39.85], [3.16, 3.22, 39.87], [1.05, 15.57, 39.18], [1.04, 18.28, 39.14], [1.05, 21.03, 39.22], [1.0, 1.93, 39.09], [3.19, 20.94, 37.64], [3.11, 1.87, 37.62], [3.18, 15.65, 37.41], [3.17, 18.43, 37.48], [1.07, 19.74, 36.91], [1.0, 0.34, 36.89], [1.0, 3.13, 36.88], [1.04, 17.15, 36.71]], "largest_force_eV_per_A": 0.018}, "notes_on_the_results": {"warnings": ["Spin–orbit coupling may close or invert Bi₂Te₂S's gap, so its edges may be out by a few tenths of an eV.", "The Fermi level has reached r²SCAN's own conduction band, whose carriers hold it back, so the barriers are less sure. The edges are read just behind the relaxed atoms.", "The comparison with measurements had no search of the whole zone, and took every spin–orbit shift from r²SCAN, so it doesn't test how the edges of Bi₂Te₂S are found here."], "why_null": "Values of electron_barrier_eV, hole_barrier_eV and interface_dipole_eV that aren't known to be sound are left out."}, "run_times": ["structure search with the learned potential PET-MAD and D3 (170 atoms): 274 s on 16 vCPUs (AMD EPYC).", "r²SCAN+rVV10 potentials and edges of a bulk crystal in our DFT code (5 atoms): 14 s on 16 vCPUs (AMD EPYC).", "HSE06 band edges of a bulk crystal in our DFT code (5 atoms): 16 s on 16 vCPUs (AMD EPYC).", "r²SCAN+rVV10 relaxation of a slab in our DFT code, 3 runs (80 to 170 atoms): 187 to 1,316 s each on 16 vCPUs (Intel Xeon).", "r²SCAN+rVV10 single point of a slab in our DFT code (170 atoms): 420 s on 60 vCPUs (Intel Xeon).", "r²SCAN+rVV10 single point of a slab in our DFT code, 2 runs (80 to 90 atoms): 170 to 216 s each on 16 vCPUs (Intel Xeon).", "HSE06 band edges of Bi₂Te₂S, at listed points and over the zone, in our DFT code (5 atoms): 21 s on 16 vCPUs (Intel Xeon).", "HSE06 band edges of Bi₂Te₂S over the zone, without and with spin–orbit coupling, each started from r²SCAN, in our DFT code (5 atoms): 418 s on 16 vCPUs (Intel Xeon)."]}